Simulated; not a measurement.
{"formula": "FrNbS4", "space_group": "C2/c", "property": "Bader charges", "method": {"name": "r²SCAN+rVV10, with Bader's analysis of the density", "program": "our DFT code", "known_error": "In our tests on over 100 crystals, our DFT code's and VASP's mean charges of an element differed by 0.01 e in the median, and by about 0.3 e at most, in perchlorates, where our DFT code's match a calculation with all the electrons."}, "notes": ["Sites are numbered by element in the order of the structure's list, and are given only where an element's atoms differ by 0.05 e or more.", "A Bader charge is not an oxidation state: in a salt it's usually smaller, and in an alloy it also counts how the atoms share the space.", "Our own script averages the atoms' charges, and gives any maximum of the density on a bond between two like atoms of a non-metal or metalloid to those atoms.", "The values leave out spin–orbit coupling.", "The remaining notes are on the crystal's structure and ground state.", "Nearly all the compounds of Fr from which the hull is built are copies of like elements' compounds, so a missing competing phase is likelier than usual.", "The gap in r²SCAN+rVV10 is typically 20 to 30% too narrow, by our tests."], "caution": "The crystal's structure or ground state is in some doubt; see the notes after the results.", "structure": {"cell": {"a": 8.422, "b": 14.618, "c": 6.559, "beta": 89.83}, "sites": [["Fr", "4e", 0, 0.1328, 0.25], ["Nb", "4e", 0, 0.5532, 0.25], ["S", "8f", 0.0835, 0.2989, 0.6346], ["S", "8f", 0.1937, 0.4917, 0.4677]], "relaxed_in": "r²SCAN+rVV10", "starting_structure": "a guess, made by putting other elements into another crystal's structure, with its cell estimated from like compounds, by learned potentials and a fit to DFT's volumes"}, "values": {"mean_charges_e": {"Fr": 0.86, "Nb": 1.99, "S": -0.71}, "charges_of_unlike_sites_e": {"S1": -0.46, "S2": -0.96}, "mean_basin_volumes_Å3": {"Fr": 43.1, "Nb": 12.7, "S": 31.7}}, "ground_state": {"method": "r²SCAN+rVV10", "program": "our DFT code", "energy_above_hull_meV_per_atom": 75, "magnetic_order": "none"}, "notes_on_the_results": {"notes": ["The basins leave out 10% of the cell, where the density is under 0.001 electrons per bohr³.", "The remaining notes are on the crystal's structure and ground state.", "Started from a learned potential's guess instead, DFT relaxes the crystal into another form, with space group C2/c and 29.96 Å³ per atom, which is 26 meV per atom lower, and which the energy above the hull doesn't count."]}, "run_times": {"this_property": ["Our DFT code, r²SCAN+rVV10 single point with Bader charges (12 atoms, 90 k-points): 19 s on 16 vCPUs (Intel Xeon)."]}}